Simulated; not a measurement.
{"formula": "Fr4RhO4", "space_group": "C2/m", "property": "magnetic ordering temperature, exchange couplings and magnons", "method": {"name": "r²SCAN+rVV10 fit to collinear orders' energies, with a classical Monte Carlo", "program": "The DFT code and UppASD 6.0.2", "known_error": "On insulators in our tests, it came within a quarter of the measured ordering temperature for 8 of 17, and was mostly too high."}, "notes": ["The couplings are from the energies of collinear orders, with the relaxed crystal held. 14 runs were made, in cells of up to 36 atoms. The k-meshes have 12 to 30 points.", "The magnons are from linear spin-wave theory without anisotropy.", "The Curie–Weiss temperature is much rougher than an ordering temperature, and can have the wrong sign where couplings compete.", "A coupling's neighbours are the number of such pairs that an atom of its first site has, on average.", "With the same couplings, quantum spins S would have mean-field and Curie–Weiss temperatures (S + 1)/S times as large as these classical ones.", "The values leave out spin–orbit coupling.", "The remaining notes are on the crystal's structure and ground state.", "Nearly all the compounds of Fr from which the hull is built are copies of like elements' compounds, so a missing competing phase is likelier than usual.", "Without a U, the gap in r²SCAN+rVV10 of a compound with moments on an open d shell can be several times too narrow.", "The magnetic orders were compared without spin–orbit coupling, which is strong on Rh, and can change which is lowest.", "r²SCAN+rVV10 can choose the wrong magnetic order, or give one to a crystal that really has none."], "values": {"neel_temperature_K": 22, "mean_field_temperature_K": 33, "curie_weiss_temperature_K": -32, "model_keeps_the_order": true, "magnon_bandwidth_meV": 6.6, "fastest_magnon_speed_km_per_s": 4.3, "slowest_magnon_speed_km_per_s": 2.3, "mean_spins_with_what_they_induce_μB": {"Rh": 3.0}, "chief_couplings": [{"pair": "Rh–Rh", "distance_Å": 6.29, "neighbours": 4, "spins": "opposed", "J_meV": -1.88}, {"pair": "Rh–Rh", "distance_Å": 6.76, "neighbours": 2, "spins": "parallel", "J_meV": 0.4}, {"pair": "Rh–Rh", "distance_Å": 6.76, "neighbours": 2, "spins": "parallel", "J_meV": -0.34}, {"pair": "Rh–Rh", "distance_Å": 7.85, "neighbours": 4, "spins": "opposed", "J_meV": -0.19}]}, "structure": {"cell": {"a": 10.601, "b": 6.759, "c": 6.755, "beta": 109.21}, "sites": [["Fr", "4i", 0.1892, 0, 0.5875], ["Fr", "4i", 0.3885, 0, 0.1666], ["Rh", "2a", 0, 0, 0], ["O", "8j", 0.1091, 0.2003, 0.1746]], "relaxed_in": "r²SCAN+rVV10", "starting_structure": "a guess, made by putting other elements into another crystal's structure, with its cell estimated from like compounds, by learned potentials and a fit to DFT's volumes"}, "ground_state": {"method": "r²SCAN+rVV10", "program": "dft", "energy_above_hull_meV_per_atom": 0, "magnetic_order": "antiferromagnetic"}, "notes_on_the_results": {"notes": ["They are fitted to E = −Σ J e·e over pairs of unit vectors, so a positive J favours parallel spins. There are 4 couplings, out to 7.8 Å, which take in those of longer bonds. The fit misses the energies by 0.04 meV per spin, where those energies span 8.3 meV per spin.", "All of one atom's couplings add up to: Rh +8.41 meV. In such a sum each counts as positive where it favours this order. In the model, parallel spins lie 8.3 meV per spin above this order, with the structure held.", "In the model this order is stable against every small turn, so no spiral, canting or other order lies lower."]}, "run_times": {"this_property": ["r²SCAN+rVV10 single point, 14 runs (spin-polarised): from 35 s (18 atoms, 24 k-points) to 2.3 min (36 atoms, 15 k-points) on 16 vCPUs (Intel Xeon), summing to 15 min.", "UppASD, classical Heisenberg Monte Carlo temperature scan with the model's ground state and spin waves (2 spins and 12 couplings per cell, supercells of some thousands of spins): 23 s on 16 vCPUs (AMD EPYC).", "Together these used 4.2 vCPU-hours."]}}